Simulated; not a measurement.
{"series": "Adsorption of OHx on diamond(111), with one H on each top C atom", "what_changes": "the number of H", "about": "These values are gathered from the members' own records, and the series may have further members that aren't given here. A pair of members is compared in the methods that have both. The methods disagree on it if two put it in opposite orders, each by more than any stated margin, and it's otherwise too close to tell if one is within that margin. Signs are counted likewise. A percentage is null where the mean size is within the margin. Agreement between methods doesn't show that they're right.", "quantities": [{"quantity": "adsorption energy, in eV", "methods_and_checks": ["Plane-wave PAW DFT, with one adsorbate in a periodic slab's cell. A learned potential proposed the poses, r²SCAN+rVV10 relaxed the best, and the other functionals took its lowest structure, which they relaxed again on metals and left as it was elsewhere, so another form may be lower in them. Each value is for the lowest structure found in which the adsorbate stays whole, counted from the clean slab and the free adsorbate, and is negative for binding. A member that reacted in every start, or in effect in its lowest structure, is missing. Reactions weren't searched for and no barrier was calculated, so a member with no remark on a lower product may be only metastable too. Members can also differ in their cell, as each one's coverage shows, and unlike surfaces in their slab's thickness and in how fully they're ended."], "members": [{"member": "O", "note": "1.1 per nm²; no bond to the surface; the search also met a lower product of a reaction, at -4.49 eV in r²SCAN+rVV10; its class is unchecked against measurements; its own record has a doubt", "r²SCAN+rVV10": -0.42, "rev-vdW-DF2": -0.64, "RPBE-D3": -0.6, "HSE06-D3": -0.13}, {"member": "H2O", "note": "1.1 per nm²; no bond to the surface; its class is unchecked against measurements", "r²SCAN+rVV10": -0.13, "rev-vdW-DF2": -0.1, "RPBE-D3": -0.13, "HSE06-D3": -0.11, "ωB97M-V": -0.12}], "agreement": {"margin": 0.05, "all methods": {"on_each_member's_sign": {"agree": 2, "disagree": 0}, "on_each_pair's_order": {"agree": 0, "disagree": 0, "too_close_to_tell": 1}}, "rev-vdW-DF2 against r²SCAN+rVV10": {"on_each_member's_sign": {"agree": 2, "disagree": 0}, "on_each_pair's_order": {"agree": 1, "disagree": 0}, "mean_difference": -0.095, "mean_absolute_difference_as_percent_of_the_mean_size": 45.5, "mean_absolute_difference_in_changes_between_members_as_percent_of_their_mean_size": 86.2}, "RPBE-D3 against r²SCAN+rVV10": {"on_each_member's_sign": {"agree": 2, "disagree": 0}, "on_each_pair's_order": {"agree": 1, "disagree": 0}, "mean_difference": -0.09, "mean_absolute_difference_as_percent_of_the_mean_size": 32.7, "mean_absolute_difference_in_changes_between_members_as_percent_of_their_mean_size": 62.1}, "HSE06-D3 against r²SCAN+rVV10": {"on_each_member's_sign": {"agree": 2, "disagree": 0}, "on_each_pair's_order": {"agree": 0, "disagree": 0, "too_close_to_tell": 1}, "mean_difference": 0.155, "mean_absolute_difference_as_percent_of_the_mean_size": 56.4, "mean_absolute_difference_in_changes_between_members_as_percent_of_their_mean_size": 93.1}}}]}